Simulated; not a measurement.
{"material": "Pm-3n V₃Ge(100) on P-42₁m AgYTe₂(100)", "family": "metals on semiconductors and insulators", "design": {"substrate": "AgYTe2", "film": "V3Ge", "fit": 1}, "method": "One abrupt interface between two stoichiometric slabs in vacuum, at 0 K, with the film strained to the substrate. Indices are on the axes of each space group's standard setting. Each crystal was relaxed beforehand in r²SCAN+rVV10 in VASP. The learned potential PET-MAD ranked its faces and endings, and with D3 chose the arrangement, and but for magnetic metals and some other magnets set the film's thinning and inner displacements and each slab's far face, which DFT holds as they are. r²SCAN+rVV10 in our DFT code (PAW, 480 eV, dipole correction) relaxed up to 6 Å on each side of the interface, and the same atoms of each slab alone, for up to three pairs of endings. The values are those of the pair with the highest work of separation less the cost of its two cuts, which is the potential's less what the bare slabs gain in DFT. Band edges are those of the unstrained bulk crystals in HSE06, plus any spin–orbit shift from r²SCAN in VASP, lined up by the atoms' potentials in each slab's middle, and followed to the interface along any field there.", "check_against_measurements": {"summary": "The barriers were compared with published measurements on 249 pairs, whatever face was measured and with a pair's two barriers related by its measured gap, and were 0.45 eV off for electrons and 0.53 for holes (root mean square), with the largest misses on wide gaps. Their differences between two substrates under one metal beat predicting none, though for electrons only narrowly without the gaps of over 5 eV, but those between two metals on one substrate didn't: they were 0.44 eV off against 0.38, though 70% of those measured at 0.2 eV or more had the right sign. The works were compared with those of 62 pairs, mostly from liquid drops on ceramics or glass and then raised by 28% (the median by which the solid metals' calculated surface energies exceed their liquids' measured surface tensions), and were 0.76 J/m² too high on average, most of all on nitrides, SiC and diamond, and their differences were worse than predicting none (1.04 against 0.54 J/m²). The dipole is unchecked. Where two metals' barriers were calculated to differ by 0.65 eV or more, the measured difference was typically a third of that, so a ranking of metals is the calculation's, and may not hold in real contacts. The 25 electron barriers that were calculated at 0.6 eV or less, with 1.5 eV or more for holes, were 0.5 eV too low on average. About a fifth of the library was added after this comparison: most of its magnets, ordered alloys and semimetals, every crystal of over 24 atoms, and those with Pr, Nd or a noble gas. Eleven electron barriers with those metals, seven of them Cr's, were then 0.77 eV off, or 0.43 without Cr on BN, which was 2.2 eV too low. Three more were stopped unfinished.", "properties": {"electron barrier": {"bar": "missed, with an error in a change of substrate of 0.63 eV, against a bar of 0.40 and 1.31 for predicting no change", "least_change_taken_as_resolved": "0.65 eV"}, "hole barrier": {"bar": "missed, with an error in a change of substrate of 0.80 eV, against a bar of 0.40 and 1.71 for predicting no change", "least_change_taken_as_resolved": "0.8 eV"}}, "failed": {"a barrier's change between two metals on one substrate": "an error of 0.44 eV, against a bar of 0.40 and 0.38 for predicting no change", "work of separation": "an error in a change of 1.04 J/m², against a bar of 0.45 and 0.54 for predicting no change"}}, "known_limit": "Against measurements of liquid metals on crystals with a gap, this method's works of separation did worse than predicting no change. They are those of ideal, clean faces, and can be many times the measured ones, above all on diamond, SiC and nitrides.", "warnings": ["V₃Ge is taken to have no magnetic order, and so has no spin here, whether or not r²SCAN would give it a moment.", "Nothing tests how far the two crystals would react in time, or whether this interface could be grown. Other faces, endings or oxygen contents can give very different values."], "caution": "Some of these results are doubtful; see the notes after them.", "substrate": {"formula": "AgYTe2", "space_group": "P-42_1m", "lattice_lengths_A": [7.124, 7.124, 4.634], "face": "(100)", "cells_in_the_ending": 1, "outer_planes_before_relaxing": "Te, AgY at 1.4 Å, Te at 2.9 Å", "on_the_relaxed_bare_face": "each element's outermost atom lies at a depth of 0.0 Å for Te, 1.6 Å for Y and 2.1 Å for Ag", "hse06_gap_eV": 1.44, "r2scan_rvv10_gap_without_spin_orbit_coupling_eV": 1.08, "spin_orbit_coupling_included": true, "bare_ionisation_energy_eV": 5.85, "bare_electron_affinity_eV": 4.41}, "film": {"formula": "V3Ge", "space_group": "Pm-3n", "lattice_lengths_A": [4.73, 4.73, 4.73], "face": "(100)", "cells_in_the_ending": 1, "outer_planes_before_relaxing": "V, V₂Ge at 1.2 Å, V at 2.4 Å", "on_the_relaxed_bare_face": "each element's outermost atom lies at a depth of 0.0 Å for V and 1.0 Å for Ge", "note": "The lattice lengths are the unstrained crystal's, and the bare levels the strained film's.", "bare_work_function_eV": 3.76}, "fit": "3 cells of V₃Ge(100) on 2 of AgYTe₂(100), with [010] along [001], in 66.0 Å² and 116 atoms; the film is strained by +0.4% and −2.0% in the plane and +0.8% along its normal", "values": {"electron_barrier_eV": 0.55, "hole_barrier_eV": 0.89, "work_of_separation_J_per_m2": 1.73, "shortest_distance_across_A": 2.61, "interface_dipole_eV": -1.19}, "standard_errors": {}, "definitions": {"electron_barrier_eV": "The substrate's conduction edge less the Fermi level.", "hole_barrier_eV": "The Fermi level less the substrate's valence edge.", "work_of_separation_J_per_m2": "The energy to part the interface into two relaxed slabs, with the film still strained.", "shortest_distance_across_A": "The shortest distance between an atom of the substrate and one of the film.", "interface_dipole_eV": "How far joining raises the film's levels against the substrate's, from where a common vacuum level puts them."}, "search": ["the learned potential PET-MAD, with D3's dispersion, relaxed 32 placings of 2 pairs of endings, and has a work of separation of 1.86 J/m² for this one", "AgYTe₂ ends, before relaxing and in one cell of its face, in Te, AgY at 1.4 Å, Te at 2.9 Å", "V₃Ge ends, before relaxing and in one cell of its face, in V, V₂Ge at 1.2 Å, V at 2.4 Å"], "other_endings": ["in the same DFT with V₃Ge ending in V₂Ge, V at 1.2 Å, V₂Ge at 2.4 Å, which ranks 0.06 J/m² behind: electron barrier 0.85 eV, hole barrier 0.58 eV, dipole −1.01 eV and work of separation 1.63 J/m², with a bare work function of 4.26 eV for V₃Ge and V–Ag nearest across (its joined cell's furthest atom, of Ag, moved 2.05 Å; less sure, for a rearranged joined cell)"], "bonding": "shortest distance across 2.61 Å (V–Te, the film's atom first); contacts within 1.17 times their covalent radii and 0.7 Å of both atoms' shortest: V–Te 13.6 per nm² at 2.61–3.23 Å, V–Ag 12.1 per nm² at 2.69–3.02 Å, Ge–Ag 3.0 per nm² at 2.86 Å, Ge–Y 3.0 per nm² at 3.01–3.47 Å, V–Y 6.1 per nm² at 3.04–3.50 Å", "structure": {"cell_A": [[4.634, 0.0, 0.0], [0.0, 14.249, 0.0], [0.0, 0.0, 50.4]], "symbols": "Te Ag Y Te Te Ag Y Te Te Ag Y Te Te Ag Y Te Te Ag Y Te Te Ag Y Te Te Ag Y Te Te Ag Y Te Te Ag Y Te Te Ag Y Te Te Ag Y Te Te Ag Y Te Te Ag Y Te Te Ag Y Te V V Ge V V V Ge V V V Ge V V V Ge V V V Ge V V V Ge V V V Ge V V V Ge V V V Ge V V V Ge V V V Ge V V V Ge V V V Ge V V V Ge V V V Ge V", "substrate_atoms": 56, "positions_from_the_learned_potential_A": [[3.52, 2.34, 7.4], [3.8, 0.66, 9.52], [1.19, 3.38, 8.99], [3.51, 5.1, 10.33], [1.3, 1.52, 11.29], [4.59, 3.66, 12.65], [3.66, 14.2, 12.65], [1.32, 5.68, 14.08], [3.31, 2.12, 14.75], [0.0, 0.0, 16.2], [0.94, 3.56, 16.2], [3.31, 5.0, 17.64], [1.32, 1.44, 18.32], [0.0, 3.56, 19.76], [3.7, 0.0, 19.76], [1.32, 5.68, 21.2], [3.31, 2.12, 21.88], [0.0, 0.0, 23.32], [0.94, 3.56, 23.32], [3.31, 5.0, 24.76], [1.32, 1.44, 25.44], [0.08, 3.6, 26.86], [3.68, 14.24, 26.79], [1.29, 5.7, 28.31], [3.52, 2.0, 29.05], [1.22, 0.42, 30.99], [1.22, 3.43, 30.41], [3.54, 5.05, 31.21], [3.52, 9.46, 7.4], [3.8, 7.78, 9.52], [1.19, 10.5, 8.99], [3.51, 12.23, 10.33], [1.3, 8.65, 11.29], [4.59, 10.79, 12.65], [3.66, 7.07, 12.65], [1.32, 12.81, 14.08], [3.31, 9.24, 14.75], [0.0, 7.12, 16.2], [0.94, 10.69, 16.2], [3.31, 12.13, 17.64], [1.32, 8.57, 18.32], [0.0, 10.69, 19.76], [3.7, 7.12, 19.76], [1.32, 12.81, 21.2], [3.31, 9.24, 21.88], [0.0, 7.12, 23.32], [0.94, 10.69, 23.32], [3.31, 12.13, 24.76], [1.32, 8.57, 25.44], [0.02, 10.59, 26.87], [3.65, 7.1, 26.94], [1.33, 12.74, 28.07], [3.56, 9.14, 29.49], [1.21, 8.25, 31.2], [1.22, 11.12, 30.53], [3.54, 13.16, 31.06], [4.54, 9.08, 42.93], [2.53, 9.08, 42.93], [1.22, 6.71, 43.0], [3.53, 6.71, 41.94], [1.22, 7.89, 40.66], [1.22, 5.53, 40.66], [3.53, 9.08, 40.59], [3.54, 6.71, 39.51], [0.06, 9.08, 38.29], [2.38, 9.08, 38.29], [1.22, 6.71, 38.29], [3.54, 6.68, 37.1], [1.22, 7.88, 35.97], [1.22, 5.51, 35.94], [3.53, 9.07, 36.03], [3.53, 6.7, 34.7], [0.04, 9.08, 33.76], [2.4, 9.08, 33.76], [1.22, 6.69, 33.59], [3.53, 7.38, 32.39], [4.54, 4.33, 42.93], [2.53, 4.33, 42.93], [1.22, 1.96, 43.0], [3.53, 1.96, 41.94], [1.22, 3.14, 40.66], [1.22, 0.78, 40.66], [3.53, 4.33, 40.59], [3.54, 1.96, 39.51], [0.06, 4.33, 38.29], [2.38, 4.33, 38.29], [1.22, 1.96, 38.29], [3.54, 1.96, 37.07], [1.22, 3.11, 35.86], [1.22, 0.81, 35.85], [3.53, 4.31, 35.92], [3.54, 1.97, 34.55], [0.07, 4.33, 33.57], [2.37, 4.34, 33.57], [1.22, 2.0, 33.42], [3.54, 1.56, 32.2], [4.54, 13.83, 42.93], [2.53, 13.83, 42.93], [1.22, 11.46, 43.0], [3.53, 11.46, 41.94], [1.22, 12.64, 40.66], [1.22, 10.28, 40.66], [3.53, 13.83, 40.59], [3.54, 11.46, 39.51], [0.06, 13.83, 38.29], [2.38, 13.83, 38.29], [1.22, 11.46, 38.29], [3.54, 11.49, 37.11], [1.22, 12.66, 35.93], [1.22, 10.28, 35.96], [3.54, 13.87, 35.91], [3.54, 11.48, 34.75], [0.03, 13.82, 33.54], [2.41, 13.82, 33.54], [1.22, 11.45, 33.58], [3.54, 10.97, 32.55]], "relaxed_positions_A": [[3.52, 2.34, 7.4], [3.8, 0.66, 9.52], [1.19, 3.38, 8.99], [3.51, 5.1, 10.33], [1.3, 1.52, 11.29], [4.59, 3.66, 12.65], [3.66, 14.2, 12.65], [1.32, 5.68, 14.08], [3.31, 2.12, 14.75], [0.0, 0.0, 16.2], [0.94, 3.56, 16.2], [3.31, 5.0, 17.64], [1.32, 1.44, 18.32], [0.0, 3.56, 19.76], [3.7, 0.0, 19.76], [1.32, 5.68, 21.2], [3.31, 2.12, 21.88], [0.0, 0.0, 23.32], [0.94, 3.56, 23.32], [3.31, 5.0, 24.76], [1.32, 1.44, 25.44], [0.09, 3.59, 26.87], [3.7, 14.18, 26.88], [1.3, 5.69, 28.31], [3.5, 2.03, 29.1], [1.22, 0.56, 31.19], [1.2, 3.49, 30.41], [3.52, 5.09, 31.34], [3.52, 9.46, 7.4], [3.8, 7.78, 9.52], [1.19, 10.5, 8.99], [3.51, 12.23, 10.33], [1.3, 8.65, 11.29], [4.59, 10.79, 12.65], [3.66, 7.07, 12.65], [1.32, 12.81, 14.08], [3.31, 9.24, 14.75], [0.0, 7.12, 16.2], [0.94, 10.69, 16.2], [3.31, 12.13, 17.64], [1.32, 8.57, 18.32], [0.0, 10.69, 19.76], [3.7, 7.12, 19.76], [1.32, 12.81, 21.2], [3.31, 9.24, 21.88], [0.0, 7.12, 23.32], [0.94, 10.69, 23.32], [3.31, 12.13, 24.76], [1.32, 8.57, 25.44], [0.12, 10.68, 26.72], [3.66, 7.1, 26.96], [1.33, 12.65, 28.19], [3.54, 8.97, 29.63], [1.21, 8.16, 31.22], [1.21, 11.03, 30.75], [3.54, 13.27, 31.14], [4.53, 9.19, 43.07], [2.52, 9.2, 43.07], [1.21, 6.82, 43.14], [3.53, 6.82, 42.08], [1.21, 8.0, 40.79], [1.21, 5.64, 40.79], [3.53, 9.2, 40.73], [3.53, 6.82, 39.65], [0.05, 9.2, 38.43], [2.37, 9.2, 38.43], [1.21, 6.82, 38.43], [3.53, 6.81, 37.22], [1.21, 7.96, 36.08], [1.21, 5.65, 36.07], [3.53, 9.17, 36.12], [3.53, 6.8, 34.83], [0.04, 9.18, 33.81], [2.39, 9.18, 33.81], [1.21, 6.8, 33.74], [3.53, 7.51, 32.43], [4.53, 4.45, 43.07], [2.52, 4.45, 43.07], [1.21, 2.07, 43.14], [3.53, 2.07, 42.08], [1.21, 3.25, 40.79], [1.21, 0.89, 40.79], [3.53, 4.45, 40.73], [3.53, 2.07, 39.65], [0.05, 4.45, 38.43], [2.37, 4.45, 38.43], [1.21, 2.07, 38.43], [3.53, 2.06, 37.2], [1.21, 3.21, 35.99], [1.21, 0.92, 36.01], [3.53, 4.43, 36.07], [3.53, 2.11, 34.7], [0.06, 4.45, 33.71], [2.36, 4.46, 33.71], [1.21, 2.1, 33.59], [3.53, 1.69, 32.31], [4.53, 13.94, 43.07], [2.52, 13.95, 43.07], [1.21, 11.57, 43.14], [3.53, 11.57, 42.08], [1.21, 12.75, 40.79], [1.21, 10.39, 40.79], [3.53, 13.95, 40.73], [3.53, 11.57, 39.65], [0.05, 13.95, 38.43], [2.37, 13.95, 38.43], [1.21, 11.57, 38.43], [3.53, 11.57, 37.24], [1.21, 12.75, 36.07], [1.21, 10.4, 36.08], [3.53, 13.98, 36.05], [3.53, 11.6, 34.87], [0.0, 13.92, 33.67], [2.43, 13.92, 33.67], [1.21, 11.57, 33.71], [3.53, 11.19, 32.72]], "largest_force_eV_per_A": 0.058}, "notes_on_the_results": {"warnings": ["The joined cell has rearranged, moving an atom of Ag in AgYTe₂ by 1.8 Å, and another search could end elsewhere."]}, "run_times": ["structure search with the learned potential PET-MAD and D3 (116 atoms): 250 s on 16 vCPUs (AMD EPYC).", "r²SCAN+rVV10 potentials and edges of a bulk crystal in our DFT code (8 atoms): 6 s on 16 vCPUs (AMD EPYC).", "HSE06 band edges of a bulk crystal in our DFT code (8 atoms): 19 s on 16 vCPUs (AMD EPYC).", "r²SCAN+rVV10 relaxation of a slab in our DFT code, 6 runs (56 to 116 atoms): 64 to 2,099 s each on 16 vCPUs (AMD EPYC, Intel Xeon).", "r²SCAN+rVV10 single point of a slab in our DFT code, 5 runs (56 to 116 atoms): 45 to 574 s each on 16 vCPUs (AMD EPYC, Intel Xeon)."]}